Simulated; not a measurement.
{"formula": "Li7NbN4", "space_group": "P4_2/nmc", "property": "band gap", "method": {"name": "HSE06, without phonons or spin–orbit coupling, but for the values that name the coupling", "program": "dft", "known_error": "In our tests on 150 semiconductors to which it gave 1 to 4 eV, HSE06 missed the measured gap by 0.3 eV on average, and was up to about 1 eV too narrow in ionic ones."}, "notes": ["Coordinates of k are in the reciprocal axes of the conventional cell."], "caution": "The crystal's structure or ground state is in some doubt; see the notes after the results.", "values": {"band_gap_eV": 3.97, "gap_type": "direct", "valence_top_at": "Γ", "conduction_bottom_at": "Γ", "least_direct_gap_eV": 3.97, "band_gap_with_spin_orbit_eV": 3.97}, "structure": {"origin_choice": 2, "cell": {"a": 6.898, "c": 4.968}, "sites": [["Li", "2a", 0.75, 0.25, 0.75], ["Li", "4d", 0.25, 0.25, 0.1958], ["Li", "8f", 0.0185, 0.9815, 0.25], ["Nb", "2b", 0.75, 0.25, 0.25], ["N", "8g", 0.25, 0.5174, 0.9757]], "relaxed_in": "r²SCAN", "starting_structure": "a guess, made by putting other elements into another crystal's structure, and relaxing or resizing it with learned potentials"}, "ground_state": {"method": "r²SCAN", "program": "dft", "energy_above_hull_meV_per_atom": 19, "band_gap_eV": 3.39, "magnetic_order": "none"}, "notes_on_the_results": {"notes": ["The conduction bands are as low at a point near k = (0, 0, 0.09), to within 0.01 eV.", "Spin–orbit coupling doesn't change the gap in r²SCAN on this structure, and so is taken not to change HSE06's.", "The remaining notes are on the crystal's structure and ground state.", "The crystal lies 19 meV per atom above another structure of this formula, in space group Pa-3."]}, "run_times": {"this_property": ["HSE06 single point with band energies (24 atoms, 36 k-points, bands at 5 k-points): 11 s on 16 vCPUs (Intel Xeon).", "r²SCAN+SOC single point with band energies (24 atoms, 48 k-points, with a search for the band edges over many further k-points): 5 s on 16 vCPUs (AMD EPYC).", "Together these used 4.3 vCPU-minutes.", "Of these, the runs added for a study of the band edges with spin–orbit coupling (methods run: r²SCAN+SOC) used 80 vCPU-seconds.", "A calculation may also rest on runs that weren't added for it."]}}